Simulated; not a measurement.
{"formula": "Fr3H2F", "space_group": "Immm", "property": "effective masses", "method": {"name": "r²SCAN+rVV10 without spin–orbit coupling or phonons, as the bare bands' conductivity masses, averaged over each edge's carriers at 300 K", "program": "The DFT code and BoltzTraP2 26.3.1", "known_error": "In our tests against HSE06 with spin–orbit coupling, r²SCAN's mean masses were 8% off for the electrons of 12 semiconductors and 13% off for the holes of nine, which were mostly too light."}, "notes": ["A carrier's mass is the harmonic mean over directions.", "The distance to the next band is the least at one k-point, among the states within 0.1 eV of the edge.", "Spin–orbit coupling on its heavy atoms can change the masses markedly.", "Coordinates of k are in the reciprocal axes of the conventional cell.", "The remaining notes are on the crystal's structure and ground state.", "Nearly all the compounds of Fr from which the hull is built are copies of like elements' compounds, so a missing competing phase is likelier than usual.", "The gap in r²SCAN+rVV10 is typically 20 to 30% too narrow, by our tests."], "structure": {"cell": {"a": 4.415, "b": 6.27, "c": 13.389}, "sites": [["Fr", "2a", 0, 0, 0], ["Fr", "4i", 0, 0, 0.3416], ["H", "4j", 0.5, 0, 0.1683], ["F", "2d", 0.5, 0, 0.5]], "relaxed_in": "r²SCAN+rVV10", "starting_structure": "a guess, made by putting other elements into another crystal's structure, with its cell estimated from like compounds, by learned potentials and a fit to DFT's volumes"}, "values": {"electron_mass_mₑ": 0.66, "electron_masses_by_direction_mₑ": {"along a": 0.45, "along b": 0.57, "along c": 1.6}, "electron_density_of_states_mass_mₑ": 2.1, "effective_density_of_conduction_states_at_300_K_per_cm3": 7.6e+19, "conduction_bottom_at": "zone-boundary point k = (0, 0.5, 0.5)", "distance_to_the_next_conduction_band_eV": 0.51, "hole_mass_mₑ": 1.2, "hole_masses_by_direction_mₑ": {"along b": 0.6, "along a": 1.4, "along c": 5.5}, "hole_density_of_states_mass_mₑ": 2.5, "effective_density_of_valence_states_at_300_K_per_cm3": 9.7e+19, "valence_top_at": "zone-boundary point k = (0.5, 0.5, 0.5)", "distance_to_the_next_valence_band_eV": 0.31}, "ground_state": {"method": "r²SCAN+rVV10", "program": "dft", "energy_above_hull_meV_per_atom": 3, "magnetic_order": "none"}, "run_times": {"this_property": ["r²SCAN+rVV10 single point with band energies (6 atoms, 48 k-points, bands at 65 k-points): 19 s on 4 vCPUs (Intel Xeon).", "r²SCAN+rVV10 single point with band energies, 4 runs (6 atoms, 48 k-points): from 7 s (bands at 254 k-points) to 22 s (bands at 320 k-points) on 16 vCPUs, summing to 50 s.", "BoltzTraP2, band interpolation and Boltzmann transport (6 atoms, 3 bands, 503 irreducible k-points): 5 s on 4 vCPUs (AMD EPYC).", "Together these used 15 vCPU-minutes."]}}